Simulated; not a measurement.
{"formula": "MgRh4Si6", "space_group": "I-42m", "property": "plasma frequency and Fermi velocity", "method": {"name": "r²SCAN", "program": "The DFT code and BoltzTraP2 26.3.1", "known_error": "In our tests on 28 metals, its plasma frequencies missed the measured ones by 13% in the median and were mostly too high, most of all in the magnets Fe and FeSn, at 1.7 and 2.6 times the measured."}, "notes": ["BoltzTraP2 interpolated the bands from 126 irreducible k-points. The sums over the Fermi surface are at 300 K, without spin–orbit coupling. The plasma frequency is Drude's, unscreened. All electrons are taken to have one mean free path λ, which isn't calculated. Correlations that make electrons heavier are left out."], "structure": {"cell": {"a": 6.256, "c": 8.792}, "sites": [["Mg", "2a", 0, 0, 0], ["Rh", "8i", 0.1908, 0.1908, 0.417], ["Si", "4c", 0, 0.5, 0], ["Si", "8i", 0.1575, 0.1575, 0.7017]], "relaxed_in": "r²SCAN", "starting_structure": "a guess, made by putting other elements into a known structure and scaling its cell"}, "values": {"plasma_frequency_eV": 3.18, "rms_fermi_velocity_1e5_m_per_s": 7.47, "resistivity_times_mean_free_path_1e-16_ohm_m2": 37.0, "lowest_plasma_frequency_eV": 1.81, "highest_plasma_frequency_eV": 3.67, "resistivity_times_mean_free_path_along_best_axis_1e-16_ohm_m2": 27.7, "resistivity_times_mean_free_path_along_worst_axis_1e-16_ohm_m2": 113}, "ground_state": {"method": "r²SCAN", "program": "dft", "energy_above_hull_meV_per_atom": 76, "magnetic_order": "none"}, "notes_on_the_results": {"notes": ["The plasma frequency is 3.67 eV in the ab plane and 1.81 along c, with a root mean square of 3.18. On their own k-mesh, these sums have 0.11 states per eV and atom at the Fermi level.", "The resistivity times λ is 27.7 × 10⁻¹⁶ Ω m² in the ab plane and 113 along c, with a harmonic mean of 37.0."]}, "run_times": {"this_property": ["r²SCAN single point with band energies (11 atoms, 7×7×7 k-mesh, bands at 50 k-points): 11 s on 4 vCPUs (AMD EPYC).", "r²SCAN single point with band energies, 2 runs (11 atoms, 7×7×7 k-mesh): 6 s (bands at 126 k-points) and 23 s (bands at 320 k-points) on 16 vCPUs.", "BoltzTraP2, band interpolation and Boltzmann transport, 2 runs (11 atoms, 4 bands): 5 s (126 irreducible k-points) and 6 s (50 irreducible k-points) on 4 vCPUs (Intel Xeon).", "Together these used 9.2 vCPU-minutes."]}}